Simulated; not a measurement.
{"formula": "Fr2GeS4", "space_group": "C2/m", "property": "relaxed structure and formation energy", "method": {"name": "r²SCAN+rVV10", "program": "dft", "known_error": "On compounds with a large volume per atom in our tests, it missed measured formation enthalpies by 0.06 eV per atom and volumes by 1.7% on average."}, "notes": ["A learned potential took the relaxation's first steps, and DFT finished it. No distortion of lower symmetry was looked for, except any that an order of spins or orbitals brings, so the crystal may be unstable against one.", "The values with spin–orbit coupling rest on a further run, with no atom moved. All the others leave it out.", "The hull is built from a list of measured and predicted phases of these elements, in the same method. Most of those were relaxed by a learned potential and then loosely by DFT, which in a few left the potential's cell as it was.", "A label such as Fr1 counts that element's sites, in the structure's order.", "Rough estimates, from structures that learned potentials relaxed, put some other structures of this formula higher, and DFT didn't calculate them.", "Nearly all the compounds of Fr from which the hull is built are copies of like elements' compounds, so a missing competing phase is likelier than usual.", "Francium has no stable isotope, so this crystal is radioactive.", "The gap in r²SCAN+rVV10 is typically 20 to 30% too narrow, by our tests."], "structure": {"cell": {"a": 14.867, "b": 7.426, "c": 9.912, "beta": 122.24}, "sites": [["Fr", "4i", 0.0833, 0, 0.3507], ["Fr", "4i", 0.3358, 0, 0.2153], ["Ge", "4i", 0.3446, 0, 0.8006], ["S", "4i", 0.1896, 0, 0.7698], ["S", "4i", 0.3744, 0, 0.6117], ["S", "8j", 0.0784, 0.2586, 0.0298]], "relaxed_in": "r²SCAN+rVV10", "before_relaxation": {"source": "a guess, made by putting other elements into another crystal's structure, with its cell estimated from like compounds, by learned potentials and a fit to DFT's volumes", "space_group": "C2/m", "cell": {"a": 15.023, "b": 7.539, "c": 10.075, "beta": 122.39}, "sites": [["Fr", "4i", 0.0865, 0, 0.3508], ["Fr", "4i", 0.3353, 0, 0.2072], ["Ge", "4i", 0.3441, 0, 0.797], ["S", "4i", 0.1868, 0, 0.7616], ["S", "4i", 0.3753, 0, 0.6096], ["S", "8j", 0.0795, 0.2578, 0.0329]]}}, "values": {"formation_energy_eV_per_atom": -0.973, "energy_above_hull_meV_per_atom": 0, "band_gap_eV": 2.71, "gap_is_direct": false, "least_direct_gap_eV": 2.75, "density_g_per_cm3": 4.64, "volume_Å3_per_atom": 33.06, "magnetic_order": "none", "formation_energy_with_spin_orbit_eV_per_atom": -0.975, "band_gap_with_spin_orbit_eV": 2.7, "least_direct_gap_with_spin_orbit_eV": 2.74, "dimensions_of_bonding": 3, "is_polar": false, "nearest_neighbours_Å": {"S–S": 2.08, "Ge–S": 2.14, "Fr–S": 3.57}, "neighbours": {"Fr1": "9 S at 3.57 to 3.75 Å", "Fr2": "9 S at 3.66 to 3.77 Å", "Ge": "4 S (1 at 2.14, 1 at 2.16 and 2 at 2.30 Å) [GeS₄ tetrahedron, angles 100 to 125°]", "S1": "1 Ge at 2.16 Å and 5 Fr (2 at 3.57 and 3 at 3.74 Å)", "S2": "1 Ge at 2.14 Å and 5 Fr at 3.66 to 3.75 Å", "S3": "1 S at 2.08 Å, 1 Ge at 2.30 Å (S–S–Ge 105°) and 4 Fr at 3.68 to 3.77 Å"}, "lowest_mixture_of_other_formulas": [{"formula": "Fr2GeS3", "space_group": "C2/m", "share_of_atoms": 0.514, "formation_energy_eV_per_atom": -1.115, "structure_is_by_analogy": true}, {"formula": "Fr2Ge2S5", "space_group": "C2/c", "share_of_atoms": 0.257, "formation_energy_eV_per_atom": -0.919, "structure_is_by_analogy": true}, {"formula": "FrS3", "space_group": "P-1", "share_of_atoms": 0.229, "formation_energy_eV_per_atom": -0.653, "structure_is_by_analogy": true}], "energy_above_that_mixture_meV_per_atom": -14}, "notes_on_the_results": {"notes": ["The formation energy is relative to bcc Fr (a calculated form, as the solid has never been made), diamond Ge and orthorhombic S₈.", "The relaxed crystal is itself among the listed phases, one built by analogy with a form of Cs₂GeS₄.", "No moments survive from a start with parallel spins.", "The band gap is indirect, from the zone-boundary point k = (1, 0, 0) to a point near k = (0.17, 0, −0.01). The least direct gap lies at a point near k = (0.74, 0, −0.71). Here k is in the reciprocal axes of the conventional cell."]}, "run_times": {"relaxation_and_ground_state": ["The learned potential PET-MAD, first guess at the structure, which DFT may not use (14 atoms): 13 s on 4 vCPUs (AMD EPYC).", "r²SCAN+rVV10 single point, 2 runs (14 atoms): 67 s (16 k-points) and 4.3 min (24 k-points, spin-polarised) on 4 vCPUs (Intel Xeon).", "r²SCAN+rVV10 single point (14 atoms, 96 k-points): 51 s on 16 vCPUs (Intel Xeon).", "r²SCAN+rVV10 relaxation (14 atoms, 24 k-points, 6 steps): 84 s on 16 vCPUs (Intel Xeon).", "r²SCAN+rVV10 single point with band energies, 3 runs (14 atoms, 3×3×3 k-mesh): from 27 s (bands at 33 k-points) to 37 s (bands at 64 k-points) on 16 vCPUs (Intel Xeon), summing to 94 s.", "r²SCAN+rVV10+SOC single point with band energies (14 atoms, 16 k-points, bands at 13 k-points): 2.2 min on 16 vCPUs (Intel Xeon).", "Together these used 2.0 vCPU-hours."]}}